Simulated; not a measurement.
{"formula": "Gd2Ti4O11", "space_group": "C2/c", "property": "band gap", "method": {"name": "HSE06, without phonons or spin–orbit coupling", "program": "dft"}, "notes": ["HSE06 with spin–orbit coupling isn't set up here for magnets.", "Coordinates of k are in the reciprocal axes of the conventional cell.", "The remaining notes are on the crystal's structure and ground state.", "r²SCAN can choose the wrong magnetic order, or give one to a crystal that really has none."], "caution": "The crystal's structure or ground state is in some doubt; see the notes after the results.", "structure": {"cell": {"a": 13.386, "b": 5.061, "c": 12.589, "beta": 108.85}, "sites": [["Gd", "8f", 0.1976, 0.0071, 0.0939], ["Ti", "8f", 0.0306, 0.4474, 0.9027], ["Ti", "8f", 0.1123, 0.0592, 0.3096], ["O", "4e", 0, 0.3472, 0.25], ["O", "8f", 0.0462, 0.1395, 0.6671], ["O", "8f", 0.0688, 0.347, 0.0564], ["O", "8f", 0.1401, 0.2748, 0.4416], ["O", "8f", 0.1607, 0.2325, 0.9025], ["O", "8f", 0.2212, 0.1764, 0.2757]], "relaxed_in": "r²SCAN", "starting_structure": "a guess, made by putting other elements into another crystal's structure, and relaxing or resizing it with learned potentials"}, "values": {"band_gap_eV": 4.88, "gap_type": "direct", "valence_top_at": "zone-boundary point k = (1, 0, 0)", "conduction_bottom_at": "zone-boundary point k = (1, 0, 0)", "least_direct_gap_eV": 4.88, "band_gap_with_spin_orbit_eV": null}, "ground_state": {"method": "r²SCAN", "program": "dft", "energy_above_hull_meV_per_atom": 0, "band_gap_eV": 3.64, "magnetic_order": "antiferromagnetic", "kind_of_order_is_decided_in_this_method": false}, "notes_on_the_results": {"notes": ["The valence bands are as high at a point near k = (1, 0.25, 0), to within 0.01 eV.", "The remaining notes are on the crystal's structure and ground state.", "The magnetic order is undecided, since the lowest states are too close to rank with confidence."], "on_the_method": {"known_error": "In our tests on 35 oxides of early transition metals to which it gave over 4 eV, HSE06's gap was always wider than the measured one, mostly an edge of absorption, by 1.0 eV on average."}}, "run_times": {"this_property": ["HSE06 single point with band energies (34 atoms, 16 k-points, bands at 2 k-points, spin-polarised): 2.0 min on 16 vCPUs (AMD EPYC)."]}}